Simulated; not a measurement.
{"series": "Paramagnetic pairs with a vacancy of Si in 3C-SiC, at the charge 0", "what_changes": "its partner (a small v is a vacancy)", "about": "These values are gathered from the members' own records, and the series may have further members that aren't given here. A pair of members is compared in the methods that have both. The methods disagree on it if two put it in opposite orders, each by more than any stated margin, and it's otherwise too close to tell if one is within that margin. Signs are counted likewise. A percentage is null where the mean size is within the margin. Agreement between methods doesn't show that they're right.", "quantities": [{"quantity": "the principal hyperfine coupling of ¹³C, for the shell and along the axis where it's largest in HSE06, in MHz", "methods_and_checks": ["These are calculated by DFT in VASP, in HSE06, a dielectric-dependent PBE0, r²SCAN and PBEsol, all at HSE06's static structure, with no spin–orbit coupling. Even in the hybrids, a small isotropic part can be off by tens of per cent or more for that reason, as each record's tests on radicals show. Each cell has one k-point. For the same spin density a coupling goes as 1/S. Against measured couplings, HSE06's median error in size was 7% for nuclei other than transition-metal guests' own, which passed our check, and 39% for those, which missed it: d³ and d⁵ ions were too small, and the d⁷ and d⁸ ions of Co, Ni and Cu too large."], "members": [{"member": "H_i, S = 3/2", "note": "another state is lower; its own record has a further note", "HSE06": 76.2, "DD-PBE0": 72.9, "r²SCAN": 94.3}, {"member": "N_C, S = 3/2", "note": "another state is lower; its own record has a further note", "HSE06": 78.8, "DD-PBE0": 75.4}, {"member": "O_C, S = 1", "note": "its own record has a further note", "HSE06": 115.0, "DD-PBE0": 109.0, "r²SCAN": 132.0}, {"member": "P_Si, S = 3/2", "note": "another state is close; its own record has a further note", "HSE06": 82.2, "DD-PBE0": 77.9, "r²SCAN": 97.0}, {"member": "v_C, S = 1", "note": "its own record has a further note", "HSE06": 117.0, "DD-PBE0": 110.0, "r²SCAN": 133.0}]}, {"quantity": "the principal hyperfine coupling of ²⁹Si, for the shell and along the axis where it's largest in HSE06, in MHz", "methods_and_checks": ["These are calculated by DFT in VASP, in HSE06, a dielectric-dependent PBE0, r²SCAN and PBEsol, all at HSE06's static structure, with no spin–orbit coupling. Even in the hybrids, a small isotropic part can be off by tens of per cent or more for that reason, as each record's tests on radicals show. Each cell has one k-point. For the same spin density a coupling goes as 1/S. Against measured couplings, HSE06's median error in size was 7% for nuclei other than transition-metal guests' own, which passed our check, and 39% for those, which missed it: d³ and d⁵ ions were too small, and the d⁷ and d⁸ ions of Co, Ni and Cu too large."], "members": [{"member": "H_i, S = 3/2", "note": "another state is lower; its own record has a further note", "HSE06": 11.3, "DD-PBE0": 10.4, "r²SCAN": 11.3}, {"member": "N_C, S = 3/2", "note": "another state is lower; its own record has a further note", "HSE06": 11.4, "DD-PBE0": 10.4, "r²SCAN": 11.4}, {"member": "O_C, S = 1", "note": "its own record has a further note", "HSE06": 13.0, "DD-PBE0": 11.8, "r²SCAN": 12.7}, {"member": "P_Si, S = 3/2", "note": "another state is close; its own record has a further note", "HSE06": 10.5, "DD-PBE0": 9.44, "r²SCAN": 10.3}, {"member": "v_C, S = 1", "note": "its own record has a further note", "HSE06": 12.8, "DD-PBE0": 11.5, "r²SCAN": 12.4}]}]}